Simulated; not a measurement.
{"reaction": "HfCl4 + Zn(C2H5)2 → Hf(C2H5)Cl3 + Zn(C2H5)Cl", "what": "Exchange of ligands in the gas: Cl on Hf changes places with C2H5 on the Zn of Zn(C2H5)2.", "about": "One reaction of two uncharged molecules in the gas. The first is a precursor for atomic layer or chemical vapour deposition, a fragment of one or the product of its earlier exchanges, and the other a co-reactant, etchant, by-product or radical that it may meet. Such reactions run where doses overlap, and are only analogues of those on a surface. The reaction was listed by rule, so the same pair may react faster in another way, and its molecules may never have been made. Each is taken as a monomer, though some, such as BH3 and many of Al's, dimerise. Formulas show which atoms are joined, and no multiple bonds.", "method": {"program": "PySCF 2.15.1, in Gaussian basis sets with density fitting. Elements beyond Kr have scalar-relativistic core potentials, and lighter ones no relativity.", "search": "The learned potential OrbMol-v2 searched each molecule's shapes, conformers and spins. It sought the path from random guesses with the bonds half made, and by drawing the free molecules together, and followed each saddle down on both sides. Isomers of one complex are taken to interconvert freely.", "structures": "The lowest few forms of each molecule and the lowest path's saddles were relaxed in ωB97X-D3(BJ), in def2-TZVP with def2-SVP on C and H. So were that path's intermediates, and the reactants' complex and the deepest one where the potential binds them by over 34 kJ/mol, in one whole spin. That functional also gave the harmonic vibrations (by finite differences), the dipoles, the Mayer bond orders and the Hirshfeld charges, whose free atoms are spherical, spin-restricted Hartree–Fock ones.", "energies": "Single points on those structures in def2-TZVPD, with no counterpoise correction. ωB97M-V is the main method, and each molecule has the spin that is lowest in it. Open shells are unrestricted, and so is a singlet saddle, pair's complex or molecule with a partly filled d shell, where ωB97X-D3(BJ) finds that lower. Those states were tested for stability only in that functional, from which the others start. The d⁰ molecules of Cr, Ru and Os were tested too, unless a doubt says otherwise, but are taken as open shells only where all four functionals prefer that by 8 kJ/mol or more, since exact exchange favours it. Other singlet molecules are restricted and untested. r²SCAN has no exact exchange, and usually puts barriers too low. Spin–orbit coupling is left out, but for the levels of free O, OH and halogen atoms, which are from separate first-order PBE0 runs in our DFT code.", "CCSD(T)": "On restricted Hartree–Fock orbitals with a frozen core, in def2-TZVPP, plus MP2's change on going to def2-QZVPP. It isn't extrapolated to a complete basis. Transition metals' outer s and p shells, and the d shells of Ga to Br and In to I, are correlated in these valence bases with no counterpoise correction, which overbinds their saddles and complexes (by up to 26 kJ/mol, or 39%, in a few tests in MP2).", "thermal_terms": "Ideal gases at 1 bar, of rigid rotors with unscaled harmonic vibrations, each in one conformer. The entropy of modes under about 100 cm⁻¹ is damped by Grimme's formula. All the methods share these terms.", "rates": "Transition-state theory from the free reactants over each saddle, with Eckart's tunnelling. That is in series with their meeting, as hard spheres 5 Å across, and with the products' parting, by detailed balance with such a meeting (or for a single product, with its falling apart at kT/h). They're forward rates, in the limit of high pressure, with any complex in a steady state. An error of 10 kJ/mol changes one eightfold at 300 °C. The shared entropies' error can be tenfold too, and isn't in the spread."}, "known_errors": ["Against measurements on small molecules, ωB97M-V missed three of our five marks. Its reaction enthalpies are off by 7 kJ/mol on average (8%) in 27 cases with no transition metal, which passed, and by 20 (24%) in 14 with one, which missed. Its 16 rates of abstraction are off threefold on average, which passed. Its 12 other rates are off twentyfold, and their changes between like cases by 106%, which missed. The worst are its only two of transition metals: Ti(NMe2)4 with NH3 is ten million times too slow, for no known reason, and Fe(CO)4 with H2, which changes spin, 20,000 times too fast. Its 20 activation energies are off by 7 kJ/mol (42%), which missed. In that order CCSD(T), which lacks that Ti case, is off by 6%, 16%, elevenfold, eightfold and 21%. Four more cases have no calculated rate. Nearly all the rates are of silanes and germanes, and none is of Mo, W, Ru, Rh or Ir, nor of an exchange between centres, a silylation, an addition to an oxo or a transfer of O.", "In 47 random cases with a rate, most of them small, a separate search from other random starts gave one over ten times higher in 1 (2%), by 300,000 times, and over ten times lower in 2.", "DFT refines only the potential's lowest saddle for a stage, unless that fails. "], "molecules": {"HfCl4": {"spin": "singlet", "reacting_bonds": ["Hf–Cl 2.31 Å, order 1.17"], "charges_e": ["Hf +0.66"], "dipole_D": 0.0, "symmetry_number": 12}, "Zn(C2H5)2": {"spin": "singlet", "reacting_bonds": ["Zn–C 1.96 Å, order 0.97"], "charges_e": ["Zn +0.48"], "dipole_D": 0.13, "symmetry_number": 2}, "Hf(C2H5)Cl3": {"spin": "singlet", "reacting_bonds": ["Hf–C 2.17 Å, order 1.07"], "charges_e": ["Hf +0.67"], "dipole_D": 1.47, "symmetry_number": 1}, "Zn(C2H5)Cl": {"spin": "singlet", "reacting_bonds": ["Zn–Cl 2.11 Å, order 1.02"], "charges_e": ["Zn +0.50"], "dipole_D": 2.61, "symmetry_number": 1}}, "reaction_enthalpy_at_298_K_kJ_mol": {"ωB97M-V": 19.1, "PW6B95-D3(BJ)": 19.5, "PBE0-D3(BJ)": 18.5, "r²SCAN-D4": 21.9, "CCSD(T)": 24.4, "range": "5.9 kJ/mol, 29% of their mean size", "signs": "agree"}, "of_which_zero_point_kJ_mol": -1.3, "reaction_entropy_at_298_K_J_mol_K": 17.5, "ωB97M-V_reaction_free_energy_at_1_bar_kJ_mol": {"100 °C": 12.7, "200 °C": 11.1, "300 °C": 9.4, "400 °C": 7.8}, "paths": [{"whole_spin": "singlet", "tries": 240, "path": "The lowest found. A lower one may exist.", "stages": [{"saddle_between": "the reactants' complex and an intermediate with both the old and the new bonds, by descents in DFT", "imaginary_mode_cm-1": "38i", "enthalpy_over_the_free_reactants_at_298_K_kJ_mol": {"ωB97M-V": -24.9, "PW6B95-D3(BJ)": -31.8, "PBE0-D3(BJ)": -24.1, "r²SCAN-D4": -22.6, "range": "9.2 kJ/mol, 36% of their mean size", "signs": "agree"}, "of_which_zero_point_kJ_mol": 4.7, "entropy_at_298_K_J_mol_K": -189.8, "parting": ["Hf–Cl 2.40 Å, order 0.94", "Zn–C 2.07 Å, order 0.62"], "forming": ["Hf–C 2.45 Å, order 0.43", "Zn–Cl 2.70 Å, order 0.21"], "other_bonds_between_the_two": ["Cl–Zn 2.73 Å, order 0.19"], "charge_on_the_first_reactants_atoms_e": -0.14, "structure_Å": "Hf 0.00 0.00 0.00; Cl -0.49 0.97 2.12; Cl -1.54 -1.43 -1.07; Cl 1.94 1.15 -0.81; Cl 1.28 -1.72 0.93; Zn 0.16 2.88 0.27; C -1.27 1.91 -0.87; H -1.85 2.85 -0.79; H -2.01 1.19 -0.47; C -0.97 1.64 -2.35; H -1.89 1.48 -2.94; H -0.35 0.74 -2.52; H -0.40 2.47 -2.79; C 1.02 4.44 1.07; H 2.11 4.35 0.87; H 0.69 5.35 0.54; C 0.77 4.58 2.58; H 1.12 3.69 3.14; H -0.30 4.70 2.81; H 1.29 5.46 3.00"}], "lowest_complexes_found": [{"what": "the products' complex", "enthalpy_over_the_free_reactants_at_298_K_kJ_mol": {"ωB97M-V": -49.7, "PW6B95-D3(BJ)": -49.6, "PBE0-D3(BJ)": -48.4, "r²SCAN-D4": -45.7, "range": "4.0 kJ/mol, 8% of their mean size", "signs": "agree"}, "entropy_at_298_K_J_mol_K": -151.6, "parting": ["Hf–Cl 2.59 Å, order 0.54", "Zn–C 4.44 Å, order 0.00"], "forming": ["Hf–C 2.17 Å, order 1.07", "Zn–Cl 2.29 Å, order 0.58"], "other_bonds_between_the_two": ["Cl–Zn 2.35 Å, order 0.50"], "charge_on_the_first_reactants_atoms_e": -0.14}, {"what": "the reactants' complex", "enthalpy_over_the_free_reactants_at_298_K_kJ_mol": {"ωB97M-V": -27.2, "PW6B95-D3(BJ)": -32.5, "PBE0-D3(BJ)": -26.6, "r²SCAN-D4": -25.2, "range": "7.3 kJ/mol, 26% of their mean size", "signs": "agree"}, "entropy_at_298_K_J_mol_K": -171.2, "parting": ["Hf–Cl 2.39 Å, order 0.95", "Zn–C 2.05 Å, order 0.65"], "forming": ["Hf–C 2.51 Å, order 0.41", "Zn–Cl 2.73 Å, order 0.19"], "other_bonds_between_the_two": ["Cl–Zn 2.78 Å, order 0.15"], "charge_on_the_first_reactants_atoms_e": -0.12}]}], "rates": {"°C": [100, 200, 300, 400], "log10_rate_constant_cm3_per_molecule_and_s": {"ωB97M-V": [-12.9, -13.5, -13.8, -14.0], "PW6B95-D3(BJ)": [-12.1, -12.7, -13.2, -13.5], "PBE0-D3(BJ)": [-13.0, -13.6, -13.9, -14.1], "r²SCAN-D4": [-13.2, -13.7, -14.0, -14.2], "range": [1.1, 1.0, 0.8, 0.7]}, "ωB97M-V_log10_chance_per_collision": [-3.3, -3.9, -4.3, -4.5], "ωB97M-V_limited_at_300_°C_by": "a saddle", "ωB97M-V_tunnelling_factor_at_the_highest_saddle": [1.0, 1.0, 1.0, 1.0]}, "doubts": ["Some of these results are doubtful; see the notes after them."], "notes_on_the_results": {"doubts": ["In DFT the singlet path stops at an intermediate, and the rest of the way wasn't followed, so a higher saddle may have been missed.", "Its highest saddle lies below the free reactants in electronic energy, where transition-state theory overstates the rate. No barrier was sought on the way into the complex before it."]}, "run_times": ["search over shapes, conformers and spins, with the learned potential OrbMol-v2, 4 runs (5 to 15 atoms): 17 to 30 s each on 4 vCPUs (AMD EPYC).", "ωB97X-D3(BJ) relaxations and vibrations, and single points in four functionals, in PySCF, 3 runs (5 to 15 atoms): 181 to 347 s each on 8 vCPUs (AMD EPYC).", "ωB97X-D3(BJ) relaxations and vibrations, and single points in four functionals, in PySCF (9 atoms): 205 s on 4 vCPUs (AMD EPYC).", "search for a reaction's path, with the learned potential OrbMol-v2, 2 runs (20 atoms): 1,178 to 1,304 s each on 16 vCPUs (AMD EPYC).", "ωB97X-D3(BJ) saddle search and vibrations, and single points in four functionals, in PySCF (20 atoms): 7,185 s on 16 vCPUs (Intel Xeon).", "ωB97X-D3(BJ) relaxation of a complex, its vibrations, and single points in four functionals, in PySCF, 2 runs (20 atoms): 2,478 to 2,683 s each on 16 vCPUs (AMD EPYC, Intel Xeon).", "CCSD(T) in a triple-zeta basis, and MP2 in that and a quadruple-zeta one, in PySCF, 2 runs (5 to 9 atoms): 256 to 350 s each on 8 vCPUs (AMD EPYC).", "CCSD(T) in a triple-zeta basis, and MP2 in that and a quadruple-zeta one, in PySCF, 2 runs (11 to 15 atoms): 1,464 to 1,568 s each on 16 vCPUs (AMD EPYC)."]}